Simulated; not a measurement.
{"formula": "GaRhS3", "space_group": "Pnma", "property": "effective masses", "method": {"name": "r²SCAN without spin–orbit coupling or phonons, as the bare bands' conductivity masses, averaged over each edge's carriers at 300 K", "program": "The DFT code and BoltzTraP2 26.3.1", "known_error": "We have no test on the edges of a gap that may lie between d levels, whose masses depend strongly on the functional."}, "notes": ["A carrier's mass is the harmonic mean over directions.", "The distance to the next band is the least at one k-point, among the states within 0.1 eV of the edge.", "Coordinates of k are in the reciprocal axes of the conventional cell.", "The remaining notes are on the crystal's structure and ground state.", "The gap in r²SCAN is typically 20 to 30% too narrow, by our tests."], "caution": "Some of these results are doubtful; see the notes after them.", "values": {"electron_mass_mₑ": 1.1, "electron_masses_by_direction_mₑ": {"along b": 0.64, "along a": 1.0, "along c": 4.4}, "electron_density_of_states_mass_mₑ": 3.6, "effective_density_of_conduction_states_at_300_K_per_cm3": 1.7e+20, "conduction_bottom_at": "near k = (0.44, 0.25, 0)", "distance_to_the_next_conduction_band_eV": 0.0, "hole_mass_mₑ": 1.4, "hole_masses_by_direction_mₑ": {"along c": 0.97, "along a": 1.6, "along b": 1.8}, "hole_density_of_states_mass_mₑ": 1.9, "effective_density_of_valence_states_at_300_K_per_cm3": 6.4e+19, "valence_top_at": "Γ", "distance_to_the_next_valence_band_eV": 0.0}, "structure": {"cell": {"a": 9.698, "b": 3.613, "c": 11.928}, "sites": [["Ga", "4c", 0.2435, 0.25, 0.204], ["Rh", "4c", 0.4058, 0.25, 0.8928], ["S", "4c", 0.2586, 0.25, 0.3941], ["S", "4c", 0.3997, 0.25, 0.6901], ["S", "4c", 0.4351, 0.25, 0.0913]], "relaxed_in": "r²SCAN", "starting_structure": "a guess, made by putting other elements into another crystal's structure, and relaxing or resizing it with learned potentials"}, "ground_state": {"method": "r²SCAN", "program": "dft", "energy_above_hull_meV_per_atom": 0, "magnetic_order": "none"}, "notes_on_the_results": {"notes": ["HSE06 puts the valence top near k = (0.5, 0.18, 0.5), so the holes' masses may differ from these."]}, "run_times": {"this_property": ["r²SCAN single point with band energies, 6 runs (20 atoms, 24 k-points): from 8 s (bands at 36 k-points) to 45 s (bands at 320 k-points) on 16 vCPUs (AMD EPYC), summing to 2.8 min.", "r²SCAN single point with band energies (20 atoms, 24 k-points, bands at 2 k-points): 13 s on 4 vCPUs (AMD EPYC).", "BoltzTraP2, band interpolation and Boltzmann transport (20 atoms, 12 bands, 519 irreducible k-points): 15 s on 4 vCPUs (AMD EPYC).", "Together these used 47 vCPU-minutes."]}}